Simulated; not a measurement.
{"formula": "AgTaO2(SeO3)", "space_group": "Pbcm", "property": "band gap", "method": {"name": "HSE06, without phonons or spin–orbit coupling, but for the values that name the coupling", "program": "dft", "known_error": "In our tests on 25 oxides of early transition metals to which it gave 2 to 4 eV, HSE06 missed the measured gap, mostly an edge of absorption, by 0.4 eV on average, and was usually too wide."}, "notes": ["The change that spin–orbit coupling makes to the gap is from HSE06 made self-consistent with it.", "Coordinates of k are in the reciprocal axes of the conventional cell."], "structure": {"cell": {"a": 3.862, "b": 21.504, "c": 5.514}, "sites": [["Ag", "4d", 0.0365, 0.0247, 0.25], ["Ta", "4d", 0.0854, 0.1891, 0.25], ["Se", "4d", 0.3907, 0.3883, 0.25], ["O", "4c", 0.1088, 0.25, 0], ["O", "4d", 0.4546, 0.4651, 0.25], ["O", "4d", 0.3981, 0.6776, 0.25], ["O", "8e", 0.0983, 0.1165, 0.5103]], "relaxed_in": "r²SCAN", "starting_structure": "a guess, made by putting other elements into another crystal's structure, and relaxing or resizing it with learned potentials"}, "values": {"band_gap_eV": 3.63, "gap_type": "direct", "valence_top_at": "Γ", "conduction_bottom_at": "Γ", "least_direct_gap_eV": 3.63, "band_gap_with_spin_orbit_eV": 3.55, "least_direct_gap_with_spin_orbit_eV": 3.55}, "ground_state": {"method": "r²SCAN", "program": "dft", "energy_above_hull_meV_per_atom": 0, "band_gap_eV": 2.5, "band_gap_with_spin_orbit_eV": 2.42, "magnetic_order": "none"}, "notes_on_the_results": {"notes": ["The valence bands are as high at a point near k = (0, 0, 0.25), to within 0.01 eV."]}, "run_times": {"this_property": ["HSE06 single point with band energies, 2 runs (32 atoms): 22 s (15 k-points, bands at 1 k-point) and 51 s (24 k-points, bands at 4 k-points) on 16 vCPUs (AMD EPYC).", "HSE06+SOC single point with band energies (32 atoms, 15 k-points, bands at 1 k-point): 1.8 min on 32 vCPUs (AMD EPYC).", "Together these used 76 vCPU-minutes."]}}